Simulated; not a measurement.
{"series": "Defects on a site of O in α-Al2O3, at the charge -1", "what_changes": "the guest", "about": "These values are gathered from the members' own records, and the series may have further members that aren't given here. A pair of members is compared in the methods that have both. The methods disagree on it if two put it in opposite orders, each by more than any stated margin, and it's otherwise too close to tell if one is within that margin. Signs are counted likewise. A percentage is null where the mean size is within the margin. Agreement between methods doesn't show that they're right.", "quantities": [{"quantity": "the relaxation volume with the Fermi level tied to the valence band's edge, in Å³", "methods_and_checks": ["Plane-wave PAW DFT, from supercells' stresses, with each method on its own lattice. Against measurements, and as a share of their mean size, HSE06 missed the volumes of 12 dopants in Si, Ge, GaAs and diamond by 20% on average, the pressure shifts of 16 levels in Si, Ge, GaAs and InP by 19%, and the traceless dipoles of 6 defects in Si and diamond by 26%, with every clear sign right. Most of those levels' shifts are largely the band's own. No other host was checked, and so no oxide or nitride."], "members": [{"member": "As on a site of O", "HSE06": 22.7, "DD-r²SCAN": 22.2, "r²SCAN": 22.7}, {"member": "C on a site of O", "HSE06": 7.0, "DD-r²SCAN": 6.9, "r²SCAN": 6.9}, {"member": "F on a site of O", "HSE06": 7.6, "DD-r²SCAN": 7.2, "r²SCAN": 7.6}, {"member": "N on a site of O", "HSE06": 3.2, "DD-r²SCAN": 3.2, "r²SCAN": 3.2}, {"member": "P on a site of O", "HSE06": 19.4, "DD-r²SCAN": 19.2, "r²SCAN": 19.5}], "agreement": {"margin": 0.7, "all methods": {"on_each_member's_sign": {"agree": 5, "disagree": 0}, "on_each_pair's_order": {"agree": 9, "disagree": 0, "too_close_to_tell": 1}}, "DD-r²SCAN against HSE06": {"on_each_member's_sign": {"agree": 5, "disagree": 0}, "on_each_pair's_order": {"agree": 9, "disagree": 0, "too_close_to_tell": 1}, "mean_difference": -0.24, "mean_absolute_difference_as_percent_of_the_mean_size": 2.0, "mean_absolute_difference_in_changes_between_members_as_percent_of_their_mean_size": 2.5}, "r²SCAN against HSE06": {"on_each_member's_sign": {"agree": 5, "disagree": 0}, "on_each_pair's_order": {"agree": 9, "disagree": 0, "too_close_to_tell": 1}, "mean_difference": 0.0, "mean_absolute_difference_as_percent_of_the_mean_size": 0.3, "mean_absolute_difference_in_changes_between_members_as_percent_of_their_mean_size": 0.8}}}]}